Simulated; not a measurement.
{"subject": "a clean grain boundary", "material": "NiAl (CsCl type)", "boundary": "Σ3 (44-5)/(-2-27)[1-10] asymmetric tilt boundary", "method": "Plane-wave PAW DFT in our DFT code, at 0 K, without vibrations or spin–orbit coupling. The cell is a periodic bicrystal of 138 atoms, with two equivalent boundaries about 13 Å apart. r²SCAN relaxed its atoms (to 0.01 eV/Å, from a shaken start in place of the program's test for saddles) and its third vector, with the other two held at r²SCAN's bulk lattice. The boundary's energy is the bicrystal's excess over the perfect crystal, on the same k-points in the plane. The work of separation is the energy to part one boundary into two faces in 2 times its repeat, so it has no plastic work and no larger reconstruction. The faces are as the cut leaves them, and may keep part of the boundary. They may also be rough, or rebuild within that repeat as they relax. r²SCAN relaxed the faces on a coarser mesh, and their energy is on one as fine as the bicrystal's. Wherever its k-points in the plane aren't the bicrystal's, the work counts from a further single point of the bicrystal on them. The values in PBEsol and RPBE are single points on r²SCAN's structures, scaled evenly to each method's own bulk volume. The bicrystal's mesh has 64 k-points, a Gaussian smearing of 0.15 eV is extrapolated to none, and the smooth cutoff's middle is 480 eV in r²SCAN, 450 eV in PBEsol and 450 eV in RPBE. The search for lower electronic states was on for these energies.", "search": "Potentials only proposed the structures. 1,994 trials, many with annealing, varied the grains' slide and the boundary's number of atoms, in one coincidence cell alone, at the crystal's own composition. Most ran on the learned potential NEP89, and the learned potential PET-MAD ranked the best. The first two searches, which were independent, ended on the same energy. r²SCAN relaxed 3 candidates, and this is the lowest that ended soundly, or the simplest within 0.003 J/m² plus 0.7% of it. The cut is the weaker in r²SCAN of the two weakest that the potential found in 783 trials, in the boundary's own repeat and a larger one. It tried flat and wavy cuts, and others from annealing which side each atom goes to, on a fitted count of broken bonds.", "lab_check": "Our energies of conducting compounds' boundaries have no lab check, as we found no usable measurement.", "our_tests": "These are of samples from all our crystals. Of 62 boundaries searched again, about three times as long and from other seeds, 4 fell by 3 to 5% in energy and no other by over 1%. In 30, grains 1.7 times as thick changed the energy by 1.3% on average (at most 6.5%), and the excess volume by 0.03 Å (10% of its mean). Relaxing 13 again, with no symmetry and the program's own tolerances and test for saddles, left 12 within 0.5%, while one grain of the other transformed. On six, VASP's r²SCAN was within 3% of our DFT code's in the work of separation, and in the energy within 4%, or 0.003 J/m² for a twin of 0.02.", "doubts": ["Its work of separation is an upper bound, as a larger repeat or a further search may find a weaker cut."], "geometry": {"disorientation_deg": 60, "lower_grain's_directions": {"x": "[1-10]", "y": "[-5-5-8]"}, "r²SCAN_lattice_constants_A": [2.864, 2.864, 2.864], "in_series": ["the misorientation of the (111) twin, on other planes through [1-10], at 76.7° (the plane's inclination to (111))"]}, "boundary_energy_J_m2": {"r²SCAN": 0.575, "PBEsol": 0.535, "RPBE": 0.476}, "work_of_separation_J_m2": {"r²SCAN": 3.98, "PBEsol": 4.09, "RPBE": 3.22}, "agreement": "The methods agree on the sign of the boundary's energy, and span 17% of r²SCAN's value. The methods agree on the sign of the work of separation, and span 22% of r²SCAN's value.", "r²SCAN_plain_faces": {"about": "r²SCAN relaxed the perfect crystal's slab, 14 Å thick or more and in its smallest repeat, at the flat cut on this plane that the potential found weakest. Where the grains' planes differ, it's the mean of their two slabs. The work to those faces is the work of that cleaving less the boundary's energy.", "work_of_cleaving_the_perfect_crystal_J_m2": 4.64, "work_of_separation_to_those_faces_J_m2": 4.06}, "r²SCAN_form": {"about": "A bond joins unlike atoms within 3.1 Å, so any between like atoms go uncounted. An atom is disturbed if its nearest shells, of twelve or more atoms, lie, as a root mean square, over a tenth of the shortest bond from their places in either grain. A hole's radius is the distance from its middle to the nearest nucleus. Counts are for one boundary.", "excess_volume_A3_per_A2": 0.14, "repeat_in_coincidence_cells": 1, "repeat's_area_A2": 61.9, "the_boundary's_plane_is": "no mirror or glide plane", "disturbed_atoms_per_nm2": 35.5, "net_bonds_missing_per_nm2": 11.3, "bonds_cut_in_separation_per_nm2": 32.3, "shortest_distances_A": {"bicrystal": {"Al–Al": 2.6, "Al–Ni": 2.33, "Ni–Ni": 2.42}, "bulk": {"Al–Al": 2.86, "Al–Ni": 2.48, "Ni–Ni": 2.86}}, "roomiest_hole's_radius_A": {"bicrystal": 2.0, "bulk": 1.6}}, "r²SCAN_sites": {"about": "The 12 most disturbed of the boundary's unlike sites, and then the bulk's.", "columns": ["element", "height_over_the_boundary_A", "in_each_repeat", "bonds", "shortest_bond_A", "mean_bond_A", "voronoi_volume_A3"], "rows": [["Ni", 1.15, 1, 8, 2.46, 2.52, 12.2], ["Ni", -1.1, 1, 8, 2.45, 2.53, 12.0], ["Al", -0.56, 1, 8, 2.46, 2.5, 12.1], ["Ni", 0.02, 1, 8, 2.47, 2.52, 12.2], ["Al", 0.58, 1, 8, 2.46, 2.51, 12.2], ["Ni", -0.3, 1, 7, 2.33, 2.56, 11.5], ["Al", -1.59, 1, 9, 2.49, 2.56, 12.7], ["Ni", -0.9, 1, 7, 2.37, 2.46, 11.6], ["Al", 1.57, 1, 7, 2.5, 2.55, 13.8], ["Al", 0.01, 1, 6, 2.39, 2.44, 12.9], ["Al", -2.22, 1, 8, 2.42, 2.53, 12.0], ["Al", -1.12, 1, 7, 2.43, 2.46, 11.9], ["Ni", "bulk", null, 8, 2.48, 2.48, 11.7], ["Al", "bulk", null, 8, 2.48, 2.48, 11.7]]}, "r²SCAN_other_forms": [{"repeat_in_coincidence_cells": 1, "boundary_energy_J_m2": 0.729, "excess_volume_A3_per_A2": 0.18}, {"repeat_in_coincidence_cells": 1, "boundary_energy_J_m2": 0.753, "excess_volume_A3_per_A2": 0.24}], "r²SCAN_structure": {"about": "The relaxed bicrystal, in Cartesian Å. One boundary lies at z = 13.23, and the other at about 0.", "cell": [[4.05, 0.0, 0.0], [-2.025, 15.288, 0.0], [-2.025, 5.467, 26.46]], "atoms": ["Ni -1.01 9.72 0.18", "Al 3.04 0.10 0.19", "Ni 1.01 3.43 0.50", "Ni 1.01 12.99 0.73", "Al 3.04 7.32 0.76", "Ni 1.01 1.08 1.10", "Ni 3.04 4.91 1.30", "Al 1.01 10.58 1.32", "Al -1.01 14.06 1.61", "Al 3.04 2.40 1.79", "Ni 1.01 8.20 1.86", "Ni -1.01 11.69 2.13", "Al 1.01 5.73 2.42", "Ni 1.01 15.19 2.57", "Al -1.01 9.28 2.73", "Ni 1.01 3.30 2.93", "Al 1.01 12.75 3.14", "Ni -1.01 6.86 3.25", "Al 1.01 0.94 3.51", "Ni 1.01 10.33 3.73", "Al 3.04 4.42 3.82", "Ni -1.01 13.81 4.08", "Al 1.01 7.91 4.26", "Ni 3.04 2.02 4.38", "Al -1.01 11.40 4.64", "Ni 1.01 5.48 4.83", "Al 1.01 14.89 5.02", "Ni -1.01 8.97 5.20", "Al 1.01 3.08 5.37", "Ni 1.01 12.46 5.60", "Al -1.01 6.57 5.75", "Ni -1.01 15.96 5.97", "Al 1.01 10.05 6.16", "Ni 3.04 4.16 6.31", "Al -1.01 13.54 6.55", "Ni 1.01 7.64 6.72", "Al 3.04 1.75 6.88", "Ni -1.01 11.13 7.12", "Al 1.01 5.23 7.27", "Ni 1.01 14.62 7.47", "Al -1.01 8.72 7.68", "Ni 1.01 2.83 7.83", "Al 1.01 12.21 8.06", "Ni -1.01 6.32 8.23", "Al -1.01 15.69 8.41", "Ni 1.01 9.81 8.60", "Al 3.04 3.89 8.79", "Ni -1.01 13.27 9.05", "Al 1.01 7.38 9.17", "Ni 1.01 16.76 9.35", "Al -1.01 10.87 9.61", "Ni 1.01 4.96 9.70", "Al 1.01 14.35 9.92", "Ni -1.01 8.43 10.18", "Al 1.01 2.54 10.29", "Ni 1.01 11.99 10.50", "Al -1.01 6.01 10.70", "Ni -1.01 15.38 10.86", "Al 1.01 9.56 11.01", "Ni -1.01 3.60 11.30", "Ni 1.01 7.09 11.57", "Al -1.01 12.89 11.64", "Al 1.01 16.51 11.82", "Al 1.01 4.71 12.11", "Ni -1.01 10.38 12.13", "Ni 1.01 14.20 12.33", "Al -1.01 7.97 12.67", "Ni -1.01 17.59 12.70", "Ni 1.01 11.85 12.93", "Al -1.01 15.19 13.24", "Ni -1.01 5.57 13.25", "Al 1.01 9.63 13.62", "Al -1.01 3.15 13.81", "Ni 1.01 7.23 14.10", "Al -1.01 11.62 14.24", "Ni 1.01 15.99 14.38", "Al 1.01 4.87 14.72", "Al 1.01 13.53 14.80", "Ni -1.01 9.14 14.84", "Ni -1.01 17.70 15.22", "Al -1.01 6.76 15.41", "Ni 1.01 11.13 15.56", "Al -1.01 15.34 15.84", "Ni -1.01 4.34 15.96", "Al 1.01 8.64 16.17", "Ni -1.01 12.93 16.33", "Al -3.04 17.22 16.52", "Ni 1.01 6.24 16.73", "Al -1.01 10.52 16.89", "Ni 1.01 14.76 17.05", "Al 1.01 3.81 17.30", "Ni -1.01 8.11 17.49", "Al 1.01 12.40 17.65", "Ni -1.01 16.70 17.85", "Al -1.01 5.69 18.06", "Ni 1.01 9.99 18.23", "Al -1.01 14.27 18.42", "Ni -3.04 18.57 18.63", "Al 1.01 7.57 18.82", "Ni -1.01 11.86 18.97", "Al -3.04 16.13 19.17", "Ni 1.01 5.15 19.39", "Al -1.01 9.45 19.57", "Ni 1.01 13.72 19.74", "Al -1.01 18.02 19.95", "Ni -1.01 7.04 20.15", "Al 1.01 11.31 20.32", "Ni -1.01 15.61 20.50", "Al -1.01 4.62 20.72", "Ni 1.01 8.89 20.92", "Al -1.01 13.18 21.07", "Ni -3.04 17.48 21.26", "Al 1.01 6.48 21.47", "Ni -1.01 10.76 21.66", "Al -3.04 15.06 21.83", "Ni -1.01 19.34 22.04", "Al -1.01 8.36 22.24", "Ni 1.01 12.64 22.40", "Al -1.01 16.95 22.59", "Ni -1.01 5.99 22.84", "Al 1.01 10.23 23.00", "Ni -1.01 14.51 23.16", "Al -3.04 18.82 23.37", "Ni 1.01 7.82 23.56", "Al -1.01 12.11 23.72", "Ni -3.04 16.41 23.93", "Al 1.01 5.42 24.05", "Ni -1.01 9.62 24.33", "Al -3.04 13.99 24.48", "Ni -1.01 18.34 24.67", "Ni 1.01 11.61 25.05", "Al -1.01 7.22 25.09", "Al -1.01 15.88 25.17", "Ni -3.04 20.05 25.51", "Al 1.01 9.13 25.65", "Ni -1.01 13.53 25.79", "Al -3.04 17.61 26.08", "Al -1.01 11.12 26.27"]}, "run_times": ["search for the boundary's low forms, on the learned potential NEP89 (in LAMMPS) and the learned potential PET-MAD, 2 runs: 1,387 to 1,391 s each on 16 vCPUs (AMD EPYC).", "r²SCAN relaxation of the bulk, in our DFT code (2 atoms): 13 s on 16 vCPUs (AMD EPYC).", "r²SCAN relaxation of one form of the boundary, with single points of it and of the perfect crystal, in our DFT code, 3 runs (132 to 138 atoms): 183 to 320 s each on 32 vCPUs (AMD EPYC).", "r²SCAN single points of the bicrystal and the perfect crystal, in our DFT code, 3 runs (132 to 138 atoms): 1,682 to 3,393 s each on 32 vCPUs (AMD EPYC, Intel Xeon).", "search for the weakest cut, on the learned potential PET-MAD, 2 runs (138 to 276 atoms): 63 to 188 s each on 16 vCPUs (AMD EPYC, Intel Xeon).", "r²SCAN relaxation and single point of the cleaved cell, in our DFT code, 2 runs (138 atoms): 1,286 to 1,534 s each on 32 vCPUs (AMD EPYC).", "search for the weakest cut, by annealing on broken bonds and then on the learned potential PET-MAD, 2 runs (138 to 276 atoms): 185 to 313 s each on 16 vCPUs (AMD EPYC).", "r²SCAN relaxation and single point of the cleaved cell, in our DFT code, 4 runs (74 to 276 atoms): 42 to 370 s each on one H100.", "r²SCAN single point of the bicrystal, on the k-points of its wider cleaved cell, in our DFT code (138 atoms): 103 s on one H100.", "PBEsol relaxation of the bulk, in our DFT code (2 atoms): 12 s on 16 vCPUs (AMD EPYC).", "PBEsol single points of the bicrystal and the perfect crystal, in our DFT code (138 atoms): 1,047 s on 32 vCPUs (AMD EPYC).", "PBEsol single point of the cleaved cell, in our DFT code (276 atoms): 51 s on one H100.", "PBEsol single point of the bicrystal, on the k-points of its wider cleaved cell, in our DFT code (138 atoms): 47 s on one H100.", "RPBE relaxation of the bulk, in our DFT code (2 atoms): 17 s on 16 vCPUs (AMD EPYC).", "RPBE single points of the bicrystal and the perfect crystal, in our DFT code (138 atoms): 956 s on 32 vCPUs (AMD EPYC).", "RPBE single point of the cleaved cell, in our DFT code (276 atoms): 73 s on one H100.", "RPBE single point of the bicrystal, on the k-points of its wider cleaved cell, in our DFT code (138 atoms): 56 s on one H100.", "search for the perfect crystal's weakest flat cut, on the learned potential PET-MAD (74 atoms): 28 s on 8 vCPUs (Intel Xeon)."]}